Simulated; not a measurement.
{"material": "I4₁md NbAs(001) on P4₁2₁2 SiO₂(001)", "family": "metals on semiconductors and insulators", "design": {"substrate": "SiO2 P4_12_12", "film": "NbAs", "fit": 1}, "method": "One abrupt interface between two stoichiometric slabs in vacuum, at 0 K, with the film strained to the substrate. The bulk runs that line the slabs up are on that build too, but HSE06's edges are from an earlier one, and keep the places that they have there against the middle of r²SCAN+rVV10's gap. Indices are on the axes of each space group's standard setting. Each crystal was relaxed beforehand in r²SCAN+rVV10 in VASP. The learned potential PET-MAD ranked its faces and endings, and with D3 chose the arrangement, and but for magnetic metals and some other magnets set the film's thinning and inner displacements and each slab's far face, which DFT holds as they are. On earlier builds of our DFT code (PAW, 480 eV, dipole correction), r²SCAN+rVV10 first relaxed up to 6 Å on each side of the interface, and the same atoms of each slab alone, for up to three pairs of endings. The reported pair is the one that then had the highest work of separation less the cost of its two cuts, which is the potential's. The (001) of NbAs is cut with its metal outermost. Wherever its bare slab's outer plane isn't yet wholly of As, the method starts that slab again with its outer bilayer slid and turned over, so that each Nb lies over an atom of As in the next bilayer, and each As over one of Nb. The film is then joined to the substrate again. PET-MAD, with D3, tries 48 placings of the two relaxed slabs as rigid bodies, and r²SCAN+rVV10 relaxes the best. That cell ends within 0.05 J/m² of the first, so the first is reported. In the reported joined cell, NbAs's outer plane is still wholly of Nb. The other bare slab is the search's own, and may not be its lowest. Band edges are those of the unstrained bulk crystals in HSE06, plus any spin–orbit shift, lined up by the atoms' potentials in each slab's middle, and followed to the interface along any field there.", "check_against_measurements": {"summary": "The barriers were compared with published measurements on 249 pairs, whatever face was measured and with a pair's two barriers related by its measured gap, and were 0.45 eV off for electrons and 0.53 for holes (root mean square), with the largest misses on wide gaps. Their differences between two substrates under one metal beat predicting none, though for electrons only narrowly without the gaps of over 5 eV, but those between two metals on one substrate didn't: they were 0.44 eV off against 0.38, though 70% of those measured at 0.2 eV or more had the right sign. The works were compared with those of 62 pairs, mostly from liquid drops on ceramics or glass and then raised by 28% (the median by which the solid metals' calculated surface energies exceed their liquids' measured surface tensions), and were 0.76 J/m² too high on average, most of all on nitrides, SiC and diamond, and their differences were worse than predicting none (1.04 against 0.54 J/m²). The dipole is unchecked. Where two metals' barriers were calculated to differ by 0.65 eV or more, the measured difference was typically a third of that, so a ranking of metals is the calculation's, and may not hold in real contacts. The 25 electron barriers that were calculated at 0.6 eV or less, with 1.5 eV or more for holes, were 0.5 eV too low on average. About a fifth of the library was added after this comparison: most of its magnets, ordered alloys and semimetals, every crystal of over 24 atoms, and those with Pr, Nd or a noble gas. Eleven electron barriers with those metals, seven of them Cr's, were then 0.77 eV off, or 0.43 without Cr on BN, which was 2.2 eV too low. Three more were stopped unfinished.", "properties": {"electron barrier": {"bar": "missed, with an error in a change of substrate of 0.63 eV, against a bar of 0.40 and 1.31 for predicting no change", "least_change_taken_as_resolved": "0.65 eV"}, "hole barrier": {"bar": "missed, with an error in a change of substrate of 0.80 eV, against a bar of 0.40 and 1.71 for predicting no change", "least_change_taken_as_resolved": "0.8 eV"}}, "failed": {"a barrier's change between two metals on one substrate": "an error of 0.44 eV, against a bar of 0.40 and 0.38 for predicting no change", "work of separation": "an error in a change of 1.04 J/m², against a bar of 0.45 and 0.54 for predicting no change"}}, "known_limit": "Against measurements of liquid metals on crystals with a gap, this method's works of separation did worse than predicting no change. They are those of ideal, clean faces, and can be many times the measured ones, above all on diamond, SiC and nitrides.", "warnings": ["Nothing tests how far the two crystals would react in time, or whether this interface could be grown. Other faces, endings or oxygen contents can give very different values."], "caution": "Some of these results are doubtful; see the notes after them.", "substrate": {"formula": "SiO2", "space_group": "P4_12_12", "lattice_lengths_A": [4.954, 4.954, 6.855], "face": "(001)", "cells_in_the_ending": 1, "outer_planes_before_relaxing": "O, Si at 0.4 Å, O at 0.9 Å, O at 1.7 Å", "on_the_relaxed_bare_face": "each element's outermost atom lies at a depth of 0.0 Å for O and 0.7 Å for Si", "hse06_gap_eV": 7.56, "r2scan_rvv10_gap_without_spin_orbit_coupling_eV": 6.27, "spin_orbit_coupling_included": false, "bare_ionisation_energy_eV": null, "bare_electron_affinity_eV": null}, "film": {"formula": "NbAs", "space_group": "I4_1md", "lattice_lengths_A": [3.454, 3.454, 11.718], "face": "(001)", "cells_in_the_ending": 1, "outer_planes_before_relaxing": "Nb, As at 1.0 Å, Nb at 2.9 Å", "on_the_relaxed_bare_face": "each element's outermost atom lies at a depth of 0.0 Å for As and 1.0 Å for Nb", "note": "The lattice lengths are the unstrained crystal's, and the bare levels the strained film's.", "bare_work_function_eV": 4.49}, "fit": "2 cells of NbAs(001) on 1 of SiO₂(001), with [110] along [100], in 24.5 Å² and 49 atoms; the film is strained by +1.4% and +1.4% in the plane and −1.2% along its normal", "values": {"electron_barrier_eV": null, "hole_barrier_eV": null, "work_of_separation_J_per_m2": null, "shortest_distance_across_A": null, "interface_dipole_eV": null}, "standard_errors": {}, "definitions": {"electron_barrier_eV": "The substrate's conduction edge less the Fermi level.", "hole_barrier_eV": "The Fermi level less the substrate's valence edge.", "work_of_separation_J_per_m2": "The energy to part the interface into two relaxed slabs, with the film still strained.", "shortest_distance_across_A": "The shortest distance between an atom of the substrate and one of the film.", "interface_dipole_eV": "How far joining raises the film's levels against the substrate's, from where a common vacuum level puts them."}, "search": ["SiO₂ ends, before relaxing and in one cell of its face, in O, Si at 0.4 Å, O at 0.9 Å, O at 1.7 Å", "NbAs ends, before relaxing and in one cell of its face, in Nb, As at 1.0 Å, Nb at 2.9 Å"], "other_endings": null, "bonding": null, "structure": {"cell_A": [[4.954, 0.0, 0.0], [0.0, 4.954, 0.0], [0.0, 0.0, 43.2]], "symbols": "O Si O O Si O O Si O O Si O O Si O O Si O O Si O O Si O O Si O O Si O O Si O As Nb As Nb As Nb As Nb As Nb As Nb As Nb As Nb", "substrate_atoms": 33, "positions_from_the_learned_potential_A": [[4.17, 1.31, 7.2], [0.48, 0.94, 7.95], [1.1, 4.43, 8.12], [1.34, 1.92, 8.88], [1.53, 3.46, 9.33], [3.06, 3.67, 9.77], [0.59, 3.77, 10.61], [4.0, 3.99, 11.05], [3.79, 0.58, 11.48], [3.65, 3.05, 12.3], [3.44, 1.51, 12.75], [1.91, 1.3, 13.2], [4.38, 1.17, 14.02], [0.96, 0.96, 14.47], [1.17, 4.38, 14.92], [1.3, 1.91, 15.73], [1.51, 3.44, 16.18], [3.05, 3.65, 16.63], [0.57, 3.78, 17.45], [3.99, 3.99, 17.9], [3.78, 0.57, 18.35], [3.65, 3.05, 19.16], [3.44, 1.51, 19.61], [1.91, 1.35, 20.08], [4.38, 1.13, 20.87], [0.96, 0.96, 21.32], [1.25, 4.39, 21.76], [1.22, 1.91, 22.61], [1.68, 3.41, 22.95], [3.28, 3.42, 23.19], [0.83, 3.89, 24.32], [4.08, 3.65, 24.63], [3.43, 0.23, 24.98], [3.06, 2.93, 36.0], [3.06, 0.45, 35.09], [4.3, 1.69, 33.1], [1.83, 1.69, 32.14], [3.08, 0.44, 30.19], [3.04, 2.9, 29.25], [4.39, 4.11, 27.43], [1.95, 4.24, 26.41], [0.59, 0.45, 36.0], [0.59, 2.93, 35.09], [1.83, 4.17, 33.1], [4.3, 4.16, 32.14], [0.58, 2.94, 30.21], [0.62, 0.48, 29.27], [1.71, 1.77, 27.27], [4.15, 1.62, 26.47]], "relaxed_positions_A": [[4.17, 1.31, 7.2], [0.48, 0.94, 7.95], [1.1, 4.43, 8.12], [1.34, 1.92, 8.88], [1.53, 3.46, 9.33], [3.06, 3.67, 9.77], [0.59, 3.77, 10.61], [4.0, 3.99, 11.05], [3.79, 0.58, 11.48], [3.65, 3.05, 12.3], [3.44, 1.51, 12.75], [1.91, 1.3, 13.2], [4.38, 1.17, 14.02], [0.96, 0.96, 14.47], [1.17, 4.38, 14.92], [1.3, 1.91, 15.73], [1.51, 3.44, 16.18], [3.05, 3.65, 16.63], [0.57, 3.78, 17.45], [3.99, 3.99, 17.9], [3.78, 0.57, 18.35], [3.65, 3.05, 19.16], [3.44, 1.51, 19.61], [1.9, 1.36, 20.06], [4.37, 1.11, 20.86], [0.96, 0.97, 21.31], [1.28, 4.39, 21.72], [1.22, 1.92, 22.59], [1.69, 3.42, 22.94], [3.29, 3.4, 23.19], [0.84, 3.93, 24.28], [4.11, 3.63, 24.63], [3.43, 0.18, 25.02], [3.06, 2.9, 36.07], [3.06, 0.43, 35.16], [4.3, 1.66, 33.17], [1.83, 1.66, 32.22], [3.07, 0.42, 30.27], [3.05, 2.89, 29.33], [4.35, 4.11, 27.47], [1.92, 4.21, 26.41], [0.59, 0.43, 36.07], [0.59, 2.9, 35.16], [1.83, 4.14, 33.17], [4.3, 4.14, 32.22], [0.58, 2.9, 30.28], [0.61, 0.44, 29.33], [1.7, 1.73, 27.32], [4.14, 1.66, 26.43]], "largest_force_eV_per_A": 0.07}, "notes_on_the_results": {"warnings": ["Alone, the slab of NbAs has rearranged, moving an atom of Nb by 2.1 Å. Its bare levels are that slab's, and the work is measured against it.", "The new slab is one more start, and not a search of the face's reconstructions, and the second joined cell is one more placing. A lower joined cell would have a higher work, and could have another line-up and dipole. The comparison with measurements had each search's own bare slabs and joined cell, so it doesn't test a work that is found this way.", "The pairs of endings were ranked before this one was started again, and another could come first if it were too. The standard errors don't allow for that.", "The two joined cells are within 0.15 J/m² of each other, so either may form.", "Only the first pair of endings was started again, so the others' values aren't given."], "why_null": "Values of work_of_separation_J_per_m2, bare_ionisation_energy_eV, bare_electron_affinity_eV, interface_dipole_eV, other_endings, electron_barrier_eV, hole_barrier_eV, shortest_distance_across_A and bonding that aren't known to be sound are left out."}, "run_times": ["structure search with the learned potential PET-MAD and D3 (49 atoms): 159 s on 16 vCPUs (AMD EPYC).", "r²SCAN+rVV10 potentials and edges of a bulk crystal in our DFT code (12 atoms): 4 s on 16 vCPUs (AMD EPYC).", "HSE06 band edges of a bulk crystal in our DFT code (12 atoms): 8 s on 16 vCPUs (AMD EPYC).", "r²SCAN+rVV10 relaxation of a slab in our DFT code, 5 runs (16 to 49 atoms): 18 to 110 s each on 16 vCPUs (AMD EPYC, Intel Xeon).", "r²SCAN+rVV10 single point of a slab in our DFT code, 5 runs (16 to 49 atoms): 11 to 96 s each on 16 vCPUs (AMD EPYC, Intel Xeon).", "r²SCAN+rVV10 single point of a slab in our DFT code, 2 runs (49 atoms): 53 to 147 s each on 16 vCPUs (AMD EPYC, Intel Xeon).", "r²SCAN+rVV10 single point of a slab in our DFT code, 3 runs (16 to 33 atoms): 50 to 135 s each on 8 vCPUs (Intel Xeon).", "potentials and band edges of a bulk crystal in our DFT code, in r²SCAN+rVV10 (12 atoms): 6 s on 16 vCPUs (Intel Xeon).", "r²SCAN+rVV10 relaxation of a slab in our DFT code, 2 runs (16 to 49 atoms): 52 to 219 s each on 8 vCPUs (Intel Xeon).", "search of a film's placings with the learned potential PET-MAD and D3 (49 atoms): 40 s on 16 vCPUs (Intel Xeon).", "HSE06 band edges of SiO₂, at listed points and over the zone, in our DFT code (12 atoms): 13 s on 16 vCPUs (AMD EPYC)."]}